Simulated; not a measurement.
{"reaction": "GeCl3NH2 + NH3 → GeCl2(NH2)2 + HCl", "what": "Protolysis in the gas: the NH2 of NH3 takes the place of Cl on Ge, and that leaves with its H.", "about": "One reaction of two uncharged molecules in the gas. The first is a precursor for atomic layer or chemical vapour deposition, a fragment of one or the product of its earlier exchanges, and the other a co-reactant, etchant, by-product or radical that it may meet. Such reactions run where doses overlap, and are only analogues of those on a surface. The reaction was listed by rule, so the same pair may react faster in another way, and its molecules may never have been made. Each is taken as a monomer, though some, such as BH3 and many of Al's, dimerise. Formulas show which atoms are joined, and no multiple bonds.", "method": {"program": "PySCF 2.15.1, in Gaussian basis sets with density fitting. Elements beyond Kr have scalar-relativistic core potentials, and lighter ones no relativity.", "search": "The learned potential OrbMol-v2 searched each molecule's shapes, conformers and spins. It sought the path from random guesses with the bonds half made, and by drawing the free molecules together, and followed each saddle down on both sides. Isomers of one complex are taken to interconvert freely.", "structures": "The lowest few forms of each molecule and the lowest path's saddles were relaxed in ωB97X-D3(BJ), in def2-TZVP with def2-SVP on C and H. So were that path's intermediates, and the reactants' complex and the deepest one where the potential binds them by over 34 kJ/mol, in one whole spin. That functional also gave the harmonic vibrations (by finite differences), the dipoles, the Mayer bond orders and the Hirshfeld charges, whose free atoms are spherical, spin-restricted Hartree–Fock ones.", "energies": "Single points on those structures in def2-TZVPD, with no counterpoise correction. ωB97M-V is the main method, and each molecule has the spin that is lowest in it. Open shells are unrestricted, and so is a singlet saddle, pair's complex or molecule with a partly filled d shell, where ωB97X-D3(BJ) finds that lower. Those states were tested for stability only in that functional, from which the others start. The d⁰ molecules of Cr, Ru and Os were tested too, unless a doubt says otherwise, but are taken as open shells only where all four functionals prefer that by 8 kJ/mol or more, since exact exchange favours it. Other singlet molecules are restricted and untested. r²SCAN has no exact exchange, and usually puts barriers too low. Spin–orbit coupling is left out, but for the levels of free O, OH and halogen atoms, which are from separate first-order PBE0 runs in our DFT code.", "CCSD(T)": "On restricted Hartree–Fock orbitals with a frozen core, in def2-TZVPP, plus MP2's change on going to def2-QZVPP. It isn't extrapolated to a complete basis. Transition metals' outer s and p shells, and the d shells of Ga to Br and In to I, are correlated in these valence bases with no counterpoise correction, which overbinds their saddles and complexes (by up to 26 kJ/mol, or 39%, in a few tests in MP2).", "thermal_terms": "Ideal gases at 1 bar, of rigid rotors with unscaled harmonic vibrations, each in one conformer. The entropy of modes under about 100 cm⁻¹ is damped by Grimme's formula. All the methods share these terms.", "rates": "Transition-state theory from the free reactants over each saddle, with Eckart's tunnelling. That is in series with their meeting, as hard spheres 5 Å across, and with the products' parting, by detailed balance with such a meeting (or for a single product, with its falling apart at kT/h). They're forward rates, in the limit of high pressure, with any complex in a steady state. An error of 10 kJ/mol changes one eightfold at 300 °C. The shared entropies' error can be tenfold too, and isn't in the spread."}, "known_errors": ["Against measurements on small molecules, ωB97M-V missed three of our five marks. Its reaction enthalpies are off by 7 kJ/mol on average (8%) in 27 cases with no transition metal, which passed, and by 20 (24%) in 14 with one, which missed. Its 16 rates of abstraction are off threefold on average, which passed. Its 12 other rates are off twentyfold, and their changes between like cases by 106%, which missed. The worst are its only two of transition metals: Ti(NMe2)4 with NH3 is ten million times too slow, for no known reason, and Fe(CO)4 with H2, which changes spin, 20,000 times too fast. Its 20 activation energies are off by 7 kJ/mol (42%), which missed. In that order CCSD(T), which lacks that Ti case, is off by 6%, 16%, elevenfold, eightfold and 21%. Four more cases have no calculated rate. Nearly all the rates are of silanes and germanes, and none is of Mo, W, Ru, Rh or Ir, nor of an exchange between centres, a silylation, an addition to an oxo or a transfer of O.", "In 47 random cases with a rate, most of them small, a separate search from other random starts gave one over ten times higher in 1 (2%), by 300,000 times, and over ten times lower in 2.", "DFT refines only the potential's lowest saddle for a stage, unless that fails. "], "molecules": {"GeCl3NH2": {"spin": "singlet", "reacting_bonds": ["Ge–Cl 2.12 Å, order 1.10"], "charges_e": ["Ge +0.46"], "dipole_D": 2.4, "symmetry_number": 1}, "NH3": {"spin": "singlet", "reacting_bonds": ["H–N 1.01 Å, order 1.00"], "dipole_D": 1.7, "symmetry_number": 3}, "GeCl2(NH2)2": {"spin": "singlet", "reacting_bonds": ["Ge–N 1.80 Å, order 1.17"], "charges_e": ["Ge +0.49"], "dipole_D": 1.84, "symmetry_number": 2}, "HCl": {"spin": "singlet", "reacting_bonds": ["H–Cl 1.28 Å, order 0.99"], "dipole_D": 1.26, "symmetry_number": 1}}, "reaction_enthalpy_at_298_K_kJ_mol": {"ωB97M-V": 37.1, "PW6B95-D3(BJ)": 40.9, "PBE0-D3(BJ)": 39.8, "r²SCAN-D4": 39.1, "CCSD(T)": 33.2, "range": "7.7 kJ/mol, 20% of their mean size", "signs": "agree"}, "of_which_zero_point_kJ_mol": -6.5, "reaction_entropy_at_298_K_J_mol_K": -7.5, "ωB97M-V_reaction_free_energy_at_1_bar_kJ_mol": {"100 °C": 39.7, "200 °C": 39.9, "300 °C": 40.0, "400 °C": 39.8}, "paths": [{"whole_spin": "singlet", "tries": 240, "path": "The lowest found. A lower one may exist.", "stages": [{"saddle_between": "the reactants' complex and the products' complex, by descents in DFT", "imaginary_mode_cm-1": "92i", "enthalpy_over_the_free_reactants_at_298_K_kJ_mol": {"ωB97M-V": 31.6, "PW6B95-D3(BJ)": 35.1, "PBE0-D3(BJ)": 23.1, "r²SCAN-D4": 21.5, "CCSD(T)": 33.7, "range": "13.6 kJ/mol, 47% of their mean size", "signs": "agree"}, "of_which_zero_point_kJ_mol": 5.3, "entropy_at_298_K_J_mol_K": -162.9, "parting": ["Ge–Cl 3.18 Å, order 0.20", "H–N 1.14 Å, order 0.64"], "forming": ["Ge–N 1.91 Å, order 0.84", "H–Cl 1.73 Å, order 0.42"], "charge_on_the_first_reactants_atoms_e": -0.29, "structure_Å": "N 0.00 0.00 0.00; H 0.21 0.21 0.97; H -0.75 -0.67 -0.13; Ge -0.15 1.40 -1.09; Cl 1.49 2.70 -0.67; Cl -1.99 -0.89 -2.30; Cl -1.85 2.64 -1.24; N 0.17 0.81 -2.88; H 0.04 1.54 -3.57; H -0.66 0.02 -2.92; H 1.09 0.39 -2.99"}]}], "rates": {"°C": [100, 200, 300, 400], "log10_rate_constant_cm3_per_molecule_and_s": {"ωB97M-V": [-19.4, -18.3, -17.5, -17.0], "PW6B95-D3(BJ)": [-19.9, -18.7, -17.8, -17.3], "PBE0-D3(BJ)": [-18.2, -17.3, -16.7, -16.3], "r²SCAN-D4": [-17.9, -17.1, -16.6, -16.2], "CCSD(T)": [-19.6, -18.5, -17.7, -17.1], "range": [2.0, 1.6, 1.2, 1.1]}, "ωB97M-V_log10_chance_per_collision": [-10.1, -9.1, -8.4, -7.9], "ωB97M-V_limited_at_300_°C_by": "a saddle", "ωB97M-V_tunnelling_factor_at_the_highest_saddle": [1.0, 1.0, 1.0, 1.0]}, "run_times": ["search over shapes, conformers and spins, with the learned potential OrbMol-v2, 4 runs (2 to 9 atoms): 10 to 38 s each on 4 vCPUs (AMD EPYC).", "ωB97X-D3(BJ) relaxations and vibrations, and single points in four functionals, in PySCF, 2 runs (7 to 9 atoms): 266 to 284 s each on 8 vCPUs (AMD EPYC).", "ωB97X-D3(BJ) relaxations and vibrations, and single points in four functionals, in PySCF, 2 runs (2 to 4 atoms): 8 to 16 s each on 4 vCPUs (AMD EPYC).", "search for a reaction's path, with the learned potential OrbMol-v2, 2 runs (11 atoms): 254 to 489 s each on 16 vCPUs (AMD EPYC).", "ωB97X-D3(BJ) saddle search and vibrations, and single points in four functionals, in PySCF (11 atoms): 966 s on 8 vCPUs (AMD EPYC).", "CCSD(T) in a triple-zeta basis, and MP2 in that and a quadruple-zeta one, in PySCF (11 atoms): 1,170 s on 16 vCPUs (AMD EPYC).", "CCSD(T) in a triple-zeta basis, and MP2 in that and a quadruple-zeta one, in PySCF, 2 runs (7 to 9 atoms): 499 to 794 s each on 8 vCPUs (AMD EPYC).", "CCSD(T) in a triple-zeta basis, and MP2 in that and a quadruple-zeta one, in PySCF, 2 runs (2 to 4 atoms): 4 to 8 s each on 4 vCPUs (AMD EPYC)."]}